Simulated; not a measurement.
{"reaction": "NH3 + Si(OCH3)(OSiH3)3 → CH3OH + Si(NH2)(OSiH3)3", "site": "Si(OCH3)(OSiH3)3 stands for a methoxy group. The surface is silica.", "what": "Exchange. It breaks H–N and Si–O, and makes H–O and Si–N.", "about": "In area-selective deposition, unwanted growth often starts at a few sites or flaws of the surface that should stay bare. This is one first reaction at such a site, of a precursor, a fragment of one, an inhibitor, a co-reactant or a by-product. The second reactant is a small molecule that stands for one site of a surface, and its other groups only cap the bonds that would go on into the solid. It's free in the gas, so it lacks the solid's stiffness, crowding and neighbouring sites, and a cap that bends round and binds can set a value or a trend. Each molecule is taken as a monomer, though some dimerise, as many of Al's do. The entropies and rates are those of two free molecules, so they don't give a chance of sticking to a surface. The reaction was listed by rule, so the same pair may react faster in another way, and its molecules may never have been made. A complex may be held by a cap, and needn't be the lowest. Formulas show which atoms were joined at the start, and no multiple bonds.", "method": {"program": "PySCF 2.15.1, in Gaussian basis sets with density fitting. Elements beyond Kr have scalar-relativistic core potentials, and lighter ones no relativity.", "search": "The learned potential OrbMol-v2 searched each molecule's shapes, conformers and spins. It sought the path from random guesses with the bonds half made, and by drawing the free molecules together, and followed each saddle down on both sides. Isomers of one complex are taken to interconvert freely.", "structures": "The lowest few forms of each molecule and the lowest path's saddles were relaxed in ωB97X-D3(BJ), in def2-TZVP with def2-SVP on C and H. So were that path's intermediates, and the reactants' complex and the deepest one where the potential binds them by over 34 kJ/mol, in one whole spin. That functional also gave the harmonic vibrations (by finite differences), the dipoles, the Mayer bond orders and the Hirshfeld charges, whose free atoms are spherical, spin-restricted Hartree–Fock ones.", "energies": "Single points on those structures in def2-TZVPD, with no counterpoise correction. ωB97M-V is the main method, and each molecule has the spin that is lowest in it. Open shells are unrestricted, and so is a singlet saddle, pair's complex or molecule with a partly filled d shell, where ωB97X-D3(BJ) finds that lower. Those states were tested for stability only in that functional, from which the others start. The d⁰ molecules of Cr, Ru and Os were tested too, unless a doubt says otherwise, but are taken as open shells only where all four functionals prefer that by 8 kJ/mol or more, since exact exchange favours it. Other singlet molecules are restricted and untested. r²SCAN has no exact exchange, and usually puts barriers too low. Spin–orbit coupling is left out, but for the levels of free O, OH and halogen atoms, which are from separate first-order PBE0 runs in our DFT code.", "CCSD(T)": "On restricted Hartree–Fock orbitals with a frozen core, in def2-TZVPP, plus MP2's change on going to def2-QZVPP. It isn't extrapolated to a complete basis. Transition metals' outer s and p shells, and the d shells of Ga to Br and In to I, are correlated in these valence bases with no counterpoise correction, which overbinds their saddles and complexes (by up to 26 kJ/mol, or 39%, in a few tests in MP2).", "thermal_terms": "Ideal gases at 1 bar, of rigid rotors with unscaled harmonic vibrations, each in one conformer. The entropy of modes under about 100 cm⁻¹ is damped by Grimme's formula. All the methods share these terms.", "rates": "Transition-state theory from the free reactants over each saddle, with Eckart's tunnelling. That is in series with their meeting, as hard spheres 5 Å across, and with the products' parting, by detailed balance with such a meeting (or for a single product, with its falling apart at kT/h). They're forward rates, in the limit of high pressure, with any complex in a steady state. An error of 10 kJ/mol changes one eightfold at 300 °C. The shared entropies' error can be tenfold too, and isn't in the spread."}, "known_errors": ["Against measurements on small molecules, ωB97M-V missed three of our five marks. Its reaction enthalpies are off by 7 kJ/mol on average (8%) in 27 cases with no transition metal, which passed, and by 20 (24%) in 14 with one, which missed. Its 16 rates of abstraction are off threefold on average, which passed. Its 12 other rates are off twentyfold, and their changes between like cases by 106%, which missed. The worst are its only two of transition metals: Ti(NMe2)4 with NH3 is ten million times too slow, for no known reason, and Fe(CO)4 with H2, which changes spin, 20,000 times too fast. Its 20 activation energies are off by 7 kJ/mol (42%), which missed. In that order CCSD(T), which lacks that Ti case, is off by 6%, 16%, elevenfold, eightfold and 21%. Four more cases have no calculated rate. Nearly all the rates are of silanes and germanes, and none is of Mo, W, Ru, Rh or Ir, nor of an exchange between centres, a silylation, an addition to an oxo or a transfer of O.", "In 47 random cases with a rate, most of them small, a separate search from other random starts gave one over ten times higher in 1 (2%), by 300,000 times, and over ten times lower in 2.", "DFT refines only the potential's lowest saddle for a stage, unless that fails. ", "No site's model was checked against a measurement on a surface. So a small difference between two sites may be chance."], "molecules": {"NH3": {"spin": "singlet", "reacting_bonds": ["H–N 1.01 Å, order 1.00"], "dipole_D": 1.7, "symmetry_number": 3}, "Si(OCH3)(OSiH3)3": {"spin": "singlet", "reacting_bonds": ["Si–O 1.62 Å, order 1.24"], "charges_e": ["Si +0.60"], "dipole_D": 1.13, "symmetry_number": 1}, "CH3OH": {"spin": "singlet", "reacting_bonds": ["H–O 0.96 Å, order 0.98"], "dipole_D": 1.78, "symmetry_number": 1}, "Si(NH2)(OSiH3)3": {"spin": "singlet", "reacting_bonds": ["Si–N 1.70 Å, order 1.31"], "charges_e": ["Si +0.58"], "dipole_D": 1.16, "symmetry_number": 1}}, "reaction_enthalpy_at_298_K_kJ_mol": {"ωB97M-V": 48.2, "PW6B95-D3(BJ)": 48.1, "PBE0-D3(BJ)": 44.8, "r²SCAN-D4": 50.2, "CCSD(T)": 51.1, "range": "6.3 kJ/mol, 13% of their mean size", "signs": "agree"}, "of_which_zero_point_kJ_mol": 1.1, "reaction_entropy_at_298_K_J_mol_K": 13.3, "ωB97M-V_reaction_free_energy_at_1_bar_kJ_mol": {"100 °C": 42.6, "200 °C": 40.1, "300 °C": 37.4, "400 °C": 34.6}, "paths": [{"whole_spin": "singlet", "tries": 200, "path": "The lowest found. A lower one may exist.", "stages": [{"saddle_between": "the reactants' complex and the products' complex, by descents in DFT", "imaginary_mode_cm-1": "165i", "enthalpy_over_the_free_reactants_at_298_K_kJ_mol": {"ωB97M-V": 120.6, "PW6B95-D3(BJ)": 118.0, "PBE0-D3(BJ)": 117.5, "r²SCAN-D4": 119.7, "range": "3.1 kJ/mol, 3% of their mean size", "signs": "agree"}, "of_which_zero_point_kJ_mol": 15.2, "entropy_at_298_K_J_mol_K": -198.6, "parting": ["H–N 1.02 Å, order 0.91", "Si–O 2.25 Å, order 0.21"], "forming": ["H–O 2.00 Å, order 0.05", "Si–N 1.88 Å, order 0.81"], "charge_on_the_first_reactants_atoms_e": 0.43, "structure_Å": "N 0.00 0.00 0.00; H 0.85 -0.41 0.38; H -0.62 0.24 0.77; H 0.25 0.81 -0.58; C 1.42 0.90 -3.06; H 1.67 0.48 -4.05; H 2.31 0.77 -2.41; H 1.24 1.98 -3.20; O 0.29 0.28 -2.51; Si -0.82 -1.18 -1.21; O -1.71 -1.92 -0.04; Si -3.26 -2.49 -0.08; H -3.52 -3.22 -1.34; H -3.41 -3.42 1.07; H -4.22 -1.37 0.07; O 0.24 -2.31 -1.66; Si 1.19 -2.47 -3.00; H 2.48 -1.77 -2.80; H 1.47 -3.93 -3.12; H 0.51 -2.00 -4.23; O -1.90 -0.48 -2.16; Si -1.43 0.70 -3.33; H -0.80 0.35 -4.64; H -1.19 2.11 -2.87; H -2.86 0.87 -3.81"}], "lowest_complexes_found": [{"what": "the products' complex", "enthalpy_over_the_free_reactants_at_298_K_kJ_mol": {"ωB97M-V": 16.4, "PW6B95-D3(BJ)": 17.4, "PBE0-D3(BJ)": 15.2, "r²SCAN-D4": 18.5, "range": "3.3 kJ/mol, 20% of their mean size", "signs": "agree"}, "entropy_at_298_K_J_mol_K": -161.3, "parting": ["H–N 2.02 Å, order 0.05", "Si–O 3.04 Å, order 0.04"], "forming": ["H–O 0.97 Å, order 0.92", "Si–N 1.73 Å, order 1.20"], "charge_on_the_first_reactants_atoms_e": 0.1}]}], "rates": {"°C": [100, 200, 300, 400], "log10_rate_constant_cm3_per_molecule_and_s": {"ωB97M-V": [-33.5, -29.6, -27.0, -25.1], "PW6B95-D3(BJ)": [-33.1, -29.3, -26.8, -24.9], "PBE0-D3(BJ)": [-33.1, -29.3, -26.7, -24.9], "r²SCAN-D4": [-33.4, -29.5, -26.9, -25.1], "range": [0.4, 0.3, 0.3, 0.2]}, "ωB97M-V_log10_chance_per_collision": [-24.3, -20.4, -17.8, -16.0], "ωB97M-V_limited_at_300_°C_by": "a saddle", "ωB97M-V_tunnelling_factor_at_the_highest_saddle": [1.0, 1.0, 1.0, 1.0]}, "doubts": ["Some of these results are doubtful; see the notes after them."], "notes_on_the_results": {"doubts": ["The highest saddle is also held by another of the model's groups (O–Si 1.96 Å, order 0.48). Unless that is a neighbouring group of the site itself, a surface may not offer it, so the saddle may lie too low."]}, "run_times": ["search over shapes, conformers and spins, with the learned potential OrbMol-v2, 4 runs (4 to 21 atoms): 12 to 102 s each on 4 vCPUs (AMD EPYC, Intel Xeon).", "ωB97X-D3(BJ) relaxations and vibrations, and single points in four functionals, in PySCF, 2 runs (4 to 6 atoms): 16 to 31 s each on 4 vCPUs (AMD EPYC).", "ωB97X-D3(BJ) relaxations and vibrations, and single points in four functionals, in PySCF, 2 runs (19 to 21 atoms): 1,183 to 1,387 s each on 16 vCPUs (AMD EPYC).", "search for a reaction's path, with the learned potential OrbMol-v2, 2 runs (25 atoms): 1,172 to 1,338 s each on 16 vCPUs (AMD EPYC).", "ωB97X-D3(BJ) saddle search and vibrations, and single points in four functionals, in PySCF (25 atoms): 6,278 s on 16 vCPUs (AMD EPYC).", "ωB97X-D3(BJ) relaxation of a complex, its vibrations, and single points in four functionals, in PySCF (25 atoms): 3,486 s on 16 vCPUs (Intel Xeon).", "CCSD(T) in a triple-zeta basis, and MP2 in that and a quadruple-zeta one, in PySCF, 2 runs (4 to 6 atoms): 8 to 21 s each on 4 vCPUs (AMD EPYC).", "CCSD(T) in a triple-zeta basis, and MP2 in that and a quadruple-zeta one, in PySCF, 2 runs (19 to 21 atoms): 2,219 to 4,379 s each on 32 vCPUs (AMD EPYC)."]}